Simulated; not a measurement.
{"formula": "HfNi2As", "space_group": "P6_3/mmc", "property": "orbital make-up of the electronic states", "method": {"name": "r²SCAN, with Löwdin's projections of the states", "program": "our DFT code", "known_error": "In our tests on 61 crystals, our DFT code and VASP agreed within 0.05 eV on a centre and 1 point on a share nine times in ten, but another choice of orbitals often changes a share by 10 to 60% of itself, and typically moves a centre by 0.1 eV, or by 0.3 for an early metal's d and 0.7 for a metal's p."}, "notes": ["Our DFT code projects the states on free atoms' orbitals, made orthogonal by Löwdin's method, and our own script averages over energy, so counts and shares are approximate.", "A shell's centre is the mean energy of the middle 80% of its filled states, over all its element's atoms, and its marks are the means around their 10% and 90% points. Its count includes its share of the bonds, so a formally empty shell has one too.", "Energies are from the Fermi level, and states are counted down to −12 eV, or −17 for Hf 5d, As 4s and As 4p. A shell may have gaps between its marks, so its centre is a mean and needn't be a level. Weight in a distant band can pull a mark far out, and the centre too.", "Densities of states are of both spins, and are converged to about 5%, except beside narrow peaks and in dips. Those at the Fermi level are averaged over about 0.1 eV, so beside a steep edge they take in its tail.", "The rest of the states lies in shells that aren't named, such as most elements' outer s, or in no orbital, as between the atoms. Most metals' empty p shells aren't projected on, so their neighbours' counts and shares take in part of that weight.", "These states are calculated without spin–orbit coupling, which would split Hf 5d."], "values": {"filled_shells": {"Hf 5d": {"electrons_per_atom": 3.1, "centre_eV": -3.03, "lower_mark_eV": -7.5, "upper_mark_eV": -0.7}, "Ni 3d": {"electrons_per_atom": 8.9, "centre_eV": -2.33, "lower_mark_eV": -4.0, "upper_mark_eV": -1.0}, "As 4s": {"electrons_per_atom": 1.5, "centre_eV": -12.68, "lower_mark_eV": -13.4, "upper_mark_eV": -8.2}, "As 4p": {"electrons_per_atom": 3.9, "centre_eV": -4.97, "lower_mark_eV": -7.2, "upper_mark_eV": -1.2}}, "states_at_the_fermi_level_per_eV_per_atom": 0.68, "mean_states_per_eV_per_atom_in_ranges_from_the_fermi_level": {"−1.5 to 0 eV": 0.88, "−0.3 to 0 eV": 0.95, "0 to 0.3 eV": 0.49, "0 to 1.5 eV": 0.25}, "shares_at_the_fermi_level_percent": {"Ni 3d": 55, "Hf 5d": 24, "As 4p": 14, "As 4s": 1, "the rest": 6}, "states_at_the_fermi_level_per_eV_per_atom_of_its_element": {"Hf 5d": 0.66, "Ni 3d": 0.74, "As 4s": 0.025, "As 4p": 0.39}}, "structure": {"cell": {"a": 3.985, "c": 8.139}, "sites": [["Hf", "2c", "1/3", "2/3", 0.25], ["Ni", "4f", "1/3", "2/3", 0.5892], ["As", "2a", 0, 0, 0]], "relaxed_in": "r²SCAN", "starting_structure": "a guess, made by putting other elements into another crystal's structure, and relaxing or resizing it with learned potentials"}, "ground_state": {"method": "r²SCAN", "program": "our DFT code", "energy_above_hull_meV_per_atom": 62, "magnetic_order": "none"}, "notes_on_the_results": {"notes": ["Within 1.5 eV of the Fermi level the density of states, per eV and atom and averaged over about 0.1 eV, is highest (2.36) at −1.40 eV. It stays above half of that from −1.58 to −1.23 eV, which reaches beyond those 1.5 eV. Within 1.5 eV of the Fermi level it is lowest (0.058) at +1.00 eV."]}, "run_times": {"this_property": ["Our DFT code, r²SCAN single point with density of states (8 atoms, 500 k-points, 2,888-point k-mesh for the density of states): 38 s on 4 vCPUs (AMD EPYC)."]}}